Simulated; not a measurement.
{"formula": "Rb3PaS8", "space_group": "I-42m", "property": "orbital make-up of the electronic states", "method": {"name": "r²SCAN+rVV10, with Löwdin's projections of the states", "program": "our DFT code", "known_error": "In our tests on 61 crystals, our DFT code and VASP agreed within 0.05 eV on a centre and 1 point on a share nine times in ten, but another choice of orbitals often changes a share by 10 to 60% of itself, and typically moves a centre by 0.1 eV, or by 0.3 for an early metal's d and 0.7 for a metal's p."}, "notes": ["Our DFT code projects the states on free atoms' orbitals, made orthogonal by Löwdin's method, and our own script averages over energy, so counts and shares are approximate.", "A shell's centre is the mean energy of the middle 80% of its filled states, over all its element's atoms, and its marks are the means around their 10% and 90% points. Its count includes its share of the bonds, so a formally empty shell has one too.", "Energies are from the valence-band top, and states are counted down to −12 eV, or −17 for Rb 4p, Pa 6d and S 3p. A shell may have gaps between its marks, so its centre is a mean and needn't be a level. Weight in a distant band can pull a mark far out, and the centre too.", "In reality the 5f states of Pa are much changed by spin–orbit coupling and by correlation, which are left out, so their figures are only a rough guide.", "The shares of the highest filled and the lowest empty state are means over any states that are degenerate with them. Those within 0.3 eV can differ, since a flatter band nearby can outweigh that state.", "The rest of the states lies in shells that aren't named, such as most elements' outer s, or in no orbital, as between the atoms. Most metals' empty p shells aren't projected on, so their neighbours' counts and shares take in part of that weight.", "The d shell of Pa is wide enough to take in part of the neighbours' states, so its weight in the filled states can be too high.", "These states are calculated without spin–orbit coupling, which would split Rb 4p.", "The remaining notes are on the crystal's structure and ground state.", "Few compounds of Pa have been made, so a missing competing phase is likelier than usual.", "The gap in r²SCAN+rVV10 is typically 20 to 30% too narrow, by our tests.", "With spin–orbit coupling a gap in r²SCAN+rVV10 is usually too narrow, so it needn't be nearer the real one than the gap without."], "structure": {"cell": {"a": 8.537, "c": 9.566}, "sites": [["Rb", "2a", 0, 0, 0], ["Rb", "4d", 0, 0.5, 0.25], ["Pa", "2b", 0, 0, 0.5], ["S", "8i", 0.1432, 0.1432, 0.2851], ["S", "8i", 0.2244, 0.2244, 0.4782]], "relaxed_in": "r²SCAN+rVV10", "starting_structure": "a guess, made by putting other elements into another crystal's structure, and relaxing or resizing it with learned potentials"}, "values": {"filled_shells": {"Rb 4p": {"electrons_per_atom": 6.0, "centre_eV": -10.63, "lower_mark_eV": -11.2, "upper_mark_eV": -10.3}, "Pa 6d": {"electrons_per_atom": 2.8, "centre_eV": null, "lower_mark_eV": null, "upper_mark_eV": -1.3}, "Pa 5f": {"electrons_per_atom": 1.7, "centre_eV": -1.59, "lower_mark_eV": -4.8, "upper_mark_eV": -0.6}, "S 3p": {"electrons_per_atom": 4.4, "centre_eV": -2.78, "lower_mark_eV": -5.7, "upper_mark_eV": -0.5}}, "shares_within_0.3_eV_of_the_valence_band_top_percent": {"S 3p": 95, "Pa 5f": 2, "Pa 6d": 1, "the rest": 2}, "shares_within_0.3_eV_of_the_conduction_band_bottom_percent": {"Pa 5f": 85, "S 3p": 11, "Pa 6d": 1, "the rest": 3}, "shares_of_the_highest_filled_state_percent": {"S 3p": 96, "Pa 5f": 2, "Pa 6d": 1, "the rest": 1}, "shares_of_the_lowest_empty_state_percent": {"Pa 5f": 88, "S 3p": 7, "the rest": 5}}, "ground_state": {"method": "r²SCAN+rVV10", "program": "our DFT code", "energy_above_hull_meV_per_atom": 0, "magnetic_order": "none"}, "notes_on_the_results": {"notes": ["Part of Pa 6d lies far down, among the s bands, which pull its lower mark down to −13.4 eV, and can pull its centre too, which comes out at −4.87 eV, so neither is given as a value.", "The highest energy at which Rb 4p holds most of the states is −10.13 eV, with no empty range between that and the next filled states."]}, "run_times": {"this_property": ["Our DFT code, r²SCAN+rVV10 single point with density of states (12 atoms, 4×4×4 k-mesh, 9×9×9 k-mesh for the density of states): 42 s on 16 vCPUs (Intel Xeon)."]}}